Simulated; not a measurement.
{"formula": "Ba7Zr(BO3)6", "space_group": "R-3", "property": "surface energy and band edges", "of": {"face": "(0 2 -2 1)", "terminations": ["O (out of 4 O), with half a plane of Ba at 0.33 Å, O at 0.67 Å, O at 0.97 Å, O at 1.07 Å, B at 1.33 Å, Ba at 1.46 Å, B at 1.59 Å, O at 1.85 Å, B at 2.11 Å, O at 2.25 Å, O at 2.43 Å, 2 Ba at 2.62 Å, 4 O at 2.95 Å and B at 3.24 Å beneath it as cut", "O, with B at 1.14 Å, O at 1.47 Å, half a plane of Ba at 1.69 Å, 3 O (out of 4 O) at 1.99 Å and B at 2.27 Å beneath it as cut"]}, "method": {"name": "r²SCAN on a slab", "program": "dft"}, "notes": ["The cut isn't flat, but goes round some atoms.", "The cut breaks 22.3 Ba–O (2.61 to 3.21 Å) and 1.0 Zr–O (2.10 Å) bonds per nm², for the two new faces together.", "The slab's two sides differ, so its energy and stress are their means, and any pair of numbers is in the order of the terminations.", "The slab is bare and stoichiometric. A learned potential (PET-OMat) chose its cut and starting positions, from which r²SCAN relaxed it, with its middle held.", "The remaining notes are on the crystal's structure and ground state.", "The gap in r²SCAN is typically 20 to 30% too narrow, by our tests."], "caution": "Some of these results are doubtful; see the notes after them.", "structure": {"cell": {"a": 13.146, "c": 9.697}, "sites": [["Ba", "3a", 0, 0, 0], ["Ba", "18f", 0.0396, 0.4667, 0.309], ["Zr", "3b", 0, 0, 0.5], ["B", "18f", 0.0583, 0.1952, 0.248], ["O", "18f", -0.0032, 0.7459, 0.7961], ["O", "18f", 0.0382, 0.1495, 0.3839], ["O", "18f", 0.0443, 0.8656, 0.1677]], "relaxed_in": "r²SCAN", "starting_structure": "a guess, made by putting other elements into another crystal's structure, and relaxing or resizing it with learned potentials", "slab": {"atoms": 160, "thickness_A": 24.5, "surface_cell": {"a": 9.97, "b": 9.97, "gamma": 97.5}}}, "values": {"mean_surface_energy_J_per_m2": null, "ionisation_energy_eV": null, "electron_affinity_eV": null}, "ground_state": {"method": "r²SCAN", "program": "dft", "energy_above_hull_meV_per_atom": 0, "magnetic_order": "none"}, "notes_on_the_results": {"notes": ["More than 3.5 Å below the face, neighbouring atoms move 0.9 Å against each other as the slab relaxes, so it may no longer be a piece of this crystal. So its figures are unreliable, and none is given as a value."], "on_the_method": {"known_error": "None applies, since it gives no value."}}, "run_times": {"this_property": ["The learned potential PET-OMat, first guess at the structure, which DFT may not use (32 atoms): 9 s on 4 vCPUs (AMD EPYC).", "The learned potential PET-OMat, screening and relaxations of candidate slabs, 4 runs: from 3.7 min (at most 128 atoms, 1 face) to 27 min (at most 128 atoms, 13 faces) on 16 vCPUs (AMD EPYC), summing to 48 min.", "r²SCAN single point, 13 runs: from 17 s (64 atoms, 4 k-points, cell with vacuum) to 13 min (160 atoms, 36 k-points, cell with vacuum) on 16 vCPUs, summing to 31 min.", "r²SCAN single point, 3 runs (32 atoms): from 31 s (36 k-points) to 41 s (45 k-points) on 4 vCPUs, summing to 1.8 min.", "r²SCAN relaxation in a fixed cell, 6 runs (4 k-points, cell with vacuum): from 36 s (64 atoms, 12 steps) to 6.1 min (160 atoms, 23 steps) on 16 vCPUs, summing to 12 min.", "r²SCAN single point with band energies, 3 runs (9 k-points, cell with vacuum): from 97 s (96 atoms, bands at 17 k-points) to 5.5 min (160 atoms, bands at 14 k-points) on 16 vCPUs, summing to 9.1 min.", "r²SCAN single point with band energies (32 atoms, 3×3×3 k-mesh, bands at 1 k-point): 13 s on 4 vCPUs (Intel Xeon).", "HSE06 single point with band energies (32 atoms, 3×3×3 k-mesh, bands at 1 k-point): 28 s on 16 vCPUs (AMD EPYC).", "HSE06 single point, 2 runs (64 atoms, 4 k-points, cell with vacuum): 67 to 80 s each on 16 vCPUs (AMD EPYC).", "Together these used 28 vCPU-hours.", "These runs were for 4 cuts of its faces together."]}}